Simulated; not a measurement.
{"formula": "La6Pt13In4", "space_group": "Im-3m", "property": "orbital make-up of the electronic states", "method": {"name": "r²SCAN, with Löwdin's projections of the states", "program": "our DFT code", "known_error": "In our tests on 61 crystals, our DFT code and VASP agreed within 0.05 eV on a centre and 1 point on a share nine times in ten, but another choice of orbitals often changes a share by 10 to 60% of itself, and typically moves a centre by 0.1 eV, or by 0.3 for an early metal's d and 0.7 for a metal's p."}, "notes": ["Our DFT code projects the states on free atoms' orbitals, made orthogonal by Löwdin's method, and our own script averages over energy, so counts and shares are approximate.", "A shell's centre is the mean energy of the middle 80% of its filled states, over all its element's atoms, and its marks are the means around their 10% and 90% points. Its count includes its share of the bonds, so a formally empty shell has one too.", "Energies are from the Fermi level, and states are counted down to −12 eV, or −17 for La 5d, In 5s and In 5p. A shell may have gaps between its marks, so its centre is a mean and needn't be a level. Weight in a distant band can pull a mark far out, and the centre too.", "Densities of states are of both spins, and are converged to about 5%, except beside narrow peaks and in dips. Those at the Fermi level are averaged over about 0.1 eV, so beside a steep edge they take in its tail.", "The rest of the states lies in shells that aren't named, such as most elements' outer s, or in no orbital, as between the atoms. Most metals' empty p shells aren't projected on, so their neighbours' counts and shares take in part of that weight.", "The d shell of La is wide enough to take in part of the neighbours' states, so its weight in the filled states and at the Fermi level can be too high.", "The f shell of La is empty in the free atom, so its count is mixed in from other states, and its weight in the filled states and at the Fermi level depends much on the projection.", "These states are calculated without spin–orbit coupling, which would split In 5p and Pt 5d."], "values": {"filled_shells": {"La 5d": {"electrons_per_atom": 2.1, "centre_eV": -3.21, "lower_mark_eV": -6.0, "upper_mark_eV": -0.5}, "La 4f": {"electrons_per_atom": 0.2, "centre_eV": -2.86, "lower_mark_eV": -4.7, "upper_mark_eV": -0.6}, "Pt 5d": {"electrons_per_atom": 9.0, "centre_eV": -3.5, "lower_mark_eV": -5.1, "upper_mark_eV": -2.0}, "In 5s": {"electrons_per_atom": 1.2, "centre_eV": -6.79, "lower_mark_eV": -8.4, "upper_mark_eV": -1.9}, "In 5p": {"electrons_per_atom": 2.1, "centre_eV": -3.68, "lower_mark_eV": -6.2, "upper_mark_eV": -0.6}}, "states_at_the_fermi_level_per_eV_per_atom": 0.43, "mean_states_per_eV_per_atom_in_ranges_from_the_fermi_level": {"−1.5 to 0 eV": 0.31, "−0.3 to 0 eV": 0.29, "0 to 0.3 eV": 0.57, "0 to 1.5 eV": 0.66}, "shares_at_the_fermi_level_percent": {"La 5d": 39, "Pt 5d": 22, "In 5p": 19, "La 4f": 4, "In 5s": 1, "the rest": 15}, "states_at_the_fermi_level_per_eV_per_atom_of_its_element": {"La 5d": 0.64, "La 4f": 0.071, "Pt 5d": 0.17, "In 5s": 0.037, "In 5p": 0.48}}, "structure": {"cell": {"a": 9.935}, "sites": [["La", "12e", 0.303, 0, 0], ["Pt", "2a", 0, 0, 0], ["Pt", "24h", 0, 0.3275, 0.3275], ["In", "8c", 0.25, 0.25, 0.25]], "relaxed_in": "r²SCAN", "starting_structure": "a guess, made by putting other elements into a known structure and scaling its cell"}, "ground_state": {"method": "r²SCAN", "program": "our DFT code", "energy_above_hull_meV_per_atom": 22, "magnetic_order": "none"}, "notes_on_the_results": {"notes": ["Within 1.5 eV of the Fermi level the density of states, per eV and atom and averaged over about 0.1 eV, is highest (1.21) at +0.65 eV. It stays above half of that from +0.18 to +0.83 eV. Within 1.5 eV of the Fermi level it is lowest (0.20) at −1.30 eV."]}, "run_times": {"this_property": ["Our DFT code, r²SCAN single point with density of states (23 atoms, 5×5×5 k-mesh, 10×10×10 k-mesh for the density of states): 57 s on 16 vCPUs (Intel Xeon)."]}}